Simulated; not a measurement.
{"series": "Wet etching by F⁻, with 3 further water molecules: MH–H with two M′H₃ groups", "what_changes": "the elements M and M′", "about": "These values are gathered from the members' own records, and the series may have further members that aren't given here. A pair of members is compared in the methods that have both. The methods disagree on it if two put it in opposite orders, each by more than any stated margin, and it's otherwise too close to tell if one is within that margin. Signs are counted likewise. A percentage is null where the mean size is within the margin. Agreement between methods doesn't show that they're right.", "quantities": [{"quantity": "the free-energy barrier at 25 °C, in kJ/mol, as the largest rise from the separate reactants, their complex or an intermediate", "methods_and_checks": ["Each cluster is a free molecule, whose name gives the bond that breaks after a dash, or as atoms 1 and 2 of its SMILES, and one step's rate isn't a film's etch rate. The functionals' values are def2-TZVPD single points by PySCF 2.15.1, in SMD water unless another continuum is named, on B3LYP-D4's structures, which a learned potential proposed, and with B3LYP-D4's vibrations. Any CCSD(T) is Psi4 1.11's DLPNO, with MP2's correction to the basis limit and ωB97M-V's solvation. The separate reactants are the cluster alone, and the etchant with its waters, each at 1 mol/L but for water, which is pure. Every method's barrier is along the path whose top is the lowest found by ωB97M-V, though it may start from a minimum beside that path, and every method's highest free energy is on that same path, which needn't be the lowest by the other methods. These calculations missed their check against measurements. ωB97M-V's barriers are 13 kJ/mol (17%) off on average for molecules in water, and order 49 of 53 clearly different pairs rightly, but its differences are about as far off as the measured ones are large. Against films' etch rates it's 27 kJ/mol (30%) off for Si, Ge and their compounds, and 44 (54%) too low for metals' oxides. It orders only 24 of 35 clear pairs of films rightly, and wrongly makes nitride faster than silica in dilute HF, and Ge slower than Si in H₂O₂."], "members": [{"member": "SiH(SiH₃)₂–H", "note": "Associative.", "ωB97M-V": 117.4, "PBE0-D3(BJ)": 110.9, "r²SCAN-D4": 100.6, "LC-ωPBE-D3(BJ)": 121.9, "CCSD(T)": 127.8, "ωB97M-V in C-PCM": 114.9}, {"member": "SiH(GeH₃)₂–H", "note": "Associative.", "ωB97M-V": 122.3, "PBE0-D3(BJ)": 114.5, "r²SCAN-D4": 104.2, "LC-ωPBE-D3(BJ)": 127.6, "ωB97M-V in C-PCM": 119.6}, {"member": "GeH(GeH₃)₂–H", "note": "Direct.", "ωB97M-V": 175.8, "PBE0-D3(BJ)": 166.8, "r²SCAN-D4": 156.0, "LC-ωPBE-D3(BJ)": 180.6, "CCSD(T)": 192.9, "ωB97M-V in C-PCM": 174.4}], "agreement": {"margin": 4.0, "all methods": {"on_each_member's_sign": {"agree": 3, "disagree": 0}, "on_each_pair's_order": {"agree": 2, "disagree": 0, "too_close_to_tell": 1}}, "PBE0-D3(BJ) against ωB97M-V": {"on_each_member's_sign": {"agree": 3, "disagree": 0}, "on_each_pair's_order": {"agree": 2, "disagree": 0, "too_close_to_tell": 1}, "mean_difference": -7.77, "mean_absolute_difference_as_percent_of_the_mean_size": 5.6, "mean_absolute_difference_in_changes_between_members_as_percent_of_their_mean_size": 4.3}, "r²SCAN-D4 against ωB97M-V": {"on_each_member's_sign": {"agree": 3, "disagree": 0}, "on_each_pair's_order": {"agree": 2, "disagree": 0, "too_close_to_tell": 1}, "mean_difference": -18.2, "mean_absolute_difference_as_percent_of_the_mean_size": 13.2, "mean_absolute_difference_in_changes_between_members_as_percent_of_their_mean_size": 5.1}, "LC-ωPBE-D3(BJ) against ωB97M-V": {"on_each_member's_sign": {"agree": 3, "disagree": 0}, "on_each_pair's_order": {"agree": 3, "disagree": 0}, "mean_difference": 4.87, "mean_absolute_difference_as_percent_of_the_mean_size": 3.5, "mean_absolute_difference_in_changes_between_members_as_percent_of_their_mean_size": 1.4}, "ωB97M-V in C-PCM against ωB97M-V": {"on_each_member's_sign": {"agree": 3, "disagree": 0}, "on_each_pair's_order": {"agree": 3, "disagree": 0}, "mean_difference": -2.2, "mean_absolute_difference_as_percent_of_the_mean_size": 1.6, "mean_absolute_difference_in_changes_between_members_as_percent_of_their_mean_size": 2.2}, "CCSD(T) against ωB97M-V": {"on_each_member's_sign": {"agree": 2, "disagree": 0}, "on_each_pair's_order": {"agree": 1, "disagree": 0}, "mean_difference": 13.7, "mean_absolute_difference_as_percent_of_the_mean_size": 9.4, "mean_absolute_difference_in_changes_between_members_as_percent_of_their_mean_size": 11.5}}}, {"quantity": "the path's highest free energy above the separate reactants at 25 °C, in kJ/mol", "methods_and_checks": ["Each cluster is a free molecule, whose name gives the bond that breaks after a dash, or as atoms 1 and 2 of its SMILES, and one step's rate isn't a film's etch rate. The functionals' values are def2-TZVPD single points by PySCF 2.15.1, in SMD water unless another continuum is named, on B3LYP-D4's structures, which a learned potential proposed, and with B3LYP-D4's vibrations. Any CCSD(T) is Psi4 1.11's DLPNO, with MP2's correction to the basis limit and ωB97M-V's solvation. The separate reactants are the cluster alone, and the etchant with its waters, each at 1 mol/L but for water, which is pure. Every method's barrier is along the path whose top is the lowest found by ωB97M-V, though it may start from a minimum beside that path, and every method's highest free energy is on that same path, which needn't be the lowest by the other methods. These calculations missed their check against measurements. ωB97M-V's barriers are 13 kJ/mol (17%) off on average for molecules in water, and order 49 of 53 clearly different pairs rightly, but its differences are about as far off as the measured ones are large. Against films' etch rates it's 27 kJ/mol (30%) off for Si, Ge and their compounds, and 44 (54%) too low for metals' oxides. It orders only 24 of 35 clear pairs of films rightly, and wrongly makes nitride faster than silica in dilute HF, and Ge slower than Si in H₂O₂."], "members": [{"member": "SiH(SiH₃)₂–H", "ωB97M-V": 117.4, "PBE0-D3(BJ)": 110.9, "r²SCAN-D4": 100.6, "LC-ωPBE-D3(BJ)": 121.9, "CCSD(T)": 127.8, "ωB97M-V in C-PCM": 114.9}, {"member": "SiH(GeH₃)₂–H", "ωB97M-V": 122.3, "PBE0-D3(BJ)": 114.5, "r²SCAN-D4": 104.2, "LC-ωPBE-D3(BJ)": 127.6, "ωB97M-V in C-PCM": 119.6}, {"member": "GeH(GeH₃)₂–H", "ωB97M-V": 175.8, "PBE0-D3(BJ)": 166.8, "r²SCAN-D4": 156.0, "LC-ωPBE-D3(BJ)": 180.6, "CCSD(T)": 192.9, "ωB97M-V in C-PCM": 174.4}], "agreement": {"margin": 4.0, "all methods": {"on_each_member's_sign": {"agree": 3, "disagree": 0}, "on_each_pair's_order": {"agree": 2, "disagree": 0, "too_close_to_tell": 1}}, "PBE0-D3(BJ) against ωB97M-V": {"on_each_member's_sign": {"agree": 3, "disagree": 0}, "on_each_pair's_order": {"agree": 2, "disagree": 0, "too_close_to_tell": 1}, "mean_difference": -7.77, "mean_absolute_difference_as_percent_of_the_mean_size": 5.6, "mean_absolute_difference_in_changes_between_members_as_percent_of_their_mean_size": 4.3}, "r²SCAN-D4 against ωB97M-V": {"on_each_member's_sign": {"agree": 3, "disagree": 0}, "on_each_pair's_order": {"agree": 2, "disagree": 0, "too_close_to_tell": 1}, "mean_difference": -18.2, "mean_absolute_difference_as_percent_of_the_mean_size": 13.2, "mean_absolute_difference_in_changes_between_members_as_percent_of_their_mean_size": 5.1}, "LC-ωPBE-D3(BJ) against ωB97M-V": {"on_each_member's_sign": {"agree": 3, "disagree": 0}, "on_each_pair's_order": {"agree": 3, "disagree": 0}, "mean_difference": 4.87, "mean_absolute_difference_as_percent_of_the_mean_size": 3.5, "mean_absolute_difference_in_changes_between_members_as_percent_of_their_mean_size": 1.4}, "ωB97M-V in C-PCM against ωB97M-V": {"on_each_member's_sign": {"agree": 3, "disagree": 0}, "on_each_pair's_order": {"agree": 3, "disagree": 0}, "mean_difference": -2.2, "mean_absolute_difference_as_percent_of_the_mean_size": 1.6, "mean_absolute_difference_in_changes_between_members_as_percent_of_their_mean_size": 2.2}, "CCSD(T) against ωB97M-V": {"on_each_member's_sign": {"agree": 2, "disagree": 0}, "on_each_pair's_order": {"agree": 1, "disagree": 0}, "mean_difference": 13.7, "mean_absolute_difference_as_percent_of_the_mean_size": 9.4, "mean_absolute_difference_in_changes_between_members_as_percent_of_their_mean_size": 11.5}}}]}